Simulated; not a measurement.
{"material": "Pm-3m TmMg(110) on F-43m TmNiSb(110)", "family": "metals on semiconductors and insulators", "design": {"substrate": "TmNiSb", "film": "TmMg", "fit": 1}, "method": "One abrupt interface between two stoichiometric slabs in vacuum, at 0 K, with the film strained to the substrate. Indices are on the axes of each space group's standard setting. Each crystal was relaxed beforehand in r²SCAN+rVV10 in VASP. The learned potential PET-MAD ranked its faces and endings, and with D3 chose the arrangement, and but for magnetic metals and some other magnets set the film's thinning and inner displacements and each slab's far face, which DFT holds as they are. r²SCAN+rVV10 in our DFT code (PAW, 480 eV, dipole correction) relaxed up to 6 Å on each side of the interface, and the same atoms of each slab alone, for up to three pairs of endings. The values are those of the pair with the highest work of separation less the cost of its two cuts, which is the potential's less what the bare slabs gain in DFT. Band edges are those of the unstrained bulk crystals in HSE06, plus any spin–orbit shift from r²SCAN in VASP, lined up by the atoms' potentials in each slab's middle, and followed to the interface along any field there.", "check_against_measurements": {"summary": "The barriers were compared with published measurements on 249 pairs, whatever face was measured and with a pair's two barriers related by its measured gap, and were 0.45 eV off for electrons and 0.53 for holes (root mean square), with the largest misses on wide gaps. Their differences between two substrates under one metal beat predicting none, though for electrons only narrowly without the gaps of over 5 eV, but those between two metals on one substrate didn't: they were 0.44 eV off against 0.38, though 70% of those measured at 0.2 eV or more had the right sign. The works were compared with those of 62 pairs, mostly from liquid drops on ceramics or glass and then raised by 28% (the median by which the solid metals' calculated surface energies exceed their liquids' measured surface tensions), and were 0.76 J/m² too high on average, most of all on nitrides, SiC and diamond, and their differences were worse than predicting none (1.04 against 0.54 J/m²). The dipole is unchecked. Where two metals' barriers were calculated to differ by 0.65 eV or more, the measured difference was typically a third of that, so a ranking of metals is the calculation's, and may not hold in real contacts. The 25 electron barriers that were calculated at 0.6 eV or less, with 1.5 eV or more for holes, were 0.5 eV too low on average. About a fifth of the library was added after this comparison: most of its magnets, ordered alloys and semimetals, every crystal of over 24 atoms, and those with Pr, Nd or a noble gas. Eleven electron barriers with those metals, seven of them Cr's, were then 0.77 eV off, or 0.43 without Cr on BN, which was 2.2 eV too low. Three more were stopped unfinished.", "properties": {"electron barrier": {"bar": "missed, with an error in a change of substrate of 0.63 eV, against a bar of 0.40 and 1.31 for predicting no change", "least_change_taken_as_resolved": "0.65 eV"}, "hole barrier": {"bar": "missed, with an error in a change of substrate of 0.80 eV, against a bar of 0.40 and 1.71 for predicting no change", "least_change_taken_as_resolved": "0.8 eV"}}, "failed": {"a barrier's change between two metals on one substrate": "an error of 0.44 eV, against a bar of 0.40 and 0.38 for predicting no change", "work of separation": "an error in a change of 1.04 J/m², against a bar of 0.45 and 0.54 for predicting no change"}}, "known_limit": "Against measurements of liquid metals on crystals with a gap, this method's works of separation did worse than predicting no change. They are those of ideal, clean faces, and can be many times the measured ones, above all on diamond, SiC and nitrides. Where our DFT code holds a lanthanide's 4f shell in the core, it uses pslibrary's PAW files with an added f projector. That projector was set by agreement with VASP, so a repeat in VASP isn't wholly independent.", "warnings": ["The 4f electrons of Tm are held in the core, as for a trivalent atom, by pslibrary's PAW files with an added f projector that was set by agreement with VASP.", "Nothing tests how far the two crystals would react in time, or whether this interface could be grown. Other faces, endings or oxygen contents can give very different values."], "caution": "Some of these results are doubtful; see the notes after them.", "substrate": {"formula": "TmNiSb", "space_group": "F-43m", "lattice_lengths_A": [6.233, 6.233, 6.233], "face": "(110)", "cells_in_the_ending": 1, "outer_planes_before_relaxing": "TmNiSb, TmNiSb at 2.2 Å", "on_the_relaxed_bare_face": "each element's outermost atom lies at a depth of 0.0 Å for Sb, 0.1 Å for Tm and 0.3 Å for Ni", "hse06_gap_eV": 0.38, "r2scan_rvv10_gap_without_spin_orbit_coupling_eV": 0.36, "spin_orbit_coupling_included": true, "bare_ionisation_energy_eV": 3.91, "bare_electron_affinity_eV": 3.53}, "film": {"formula": "TmMg", "space_group": "Pm-3m", "lattice_lengths_A": [3.736, 3.736, 3.736], "face": "(110)", "cells_in_the_ending": 1, "outer_planes_before_relaxing": "TmMg, TmMg at 2.6 Å", "on_the_relaxed_bare_face": "each element's outermost atom lies at a depth of 0.0 Å for Mg and 0.3 Å for Tm", "note": "The lattice lengths are the unstrained crystal's, and the bare levels the strained film's.", "bare_work_function_eV": 3.78}, "fit": "4 cells of TmMg(110) on 3 of TmNiSb(110), with [001] along [1-1-2], in 82.4 Å² and 130 atoms; the film is strained by +2.2% and +2.2% in the plane and −0.9% along its normal", "values": {"electron_barrier_eV": 0.18, "hole_barrier_eV": 0.2, "work_of_separation_J_per_m2": 2.1, "shortest_distance_across_A": 2.5, "interface_dipole_eV": 0.07}, "standard_errors": {}, "definitions": {"electron_barrier_eV": "The substrate's conduction edge less the Fermi level.", "hole_barrier_eV": "The Fermi level less the substrate's valence edge.", "work_of_separation_J_per_m2": "The energy to part the interface into two relaxed slabs, with the film still strained.", "shortest_distance_across_A": "The shortest distance between an atom of the substrate and one of the film.", "interface_dipole_eV": "How far joining raises the film's levels against the substrate's, from where a common vacuum level puts them."}, "search": ["the learned potential PET-MAD, with D3's dispersion, relaxed 32 placings, and has a work of separation of 2.04 J/m² for this one", "TmNiSb ends, before relaxing and in one cell of its face, in TmNiSb, TmNiSb at 2.2 Å", "TmMg ends, before relaxing and in one cell of its face, in TmMg, TmMg at 2.6 Å", "the potential has no spin, and was given Y in place of Tm"], "other_endings": [], "bonding": "shortest distance across 2.50 Å (Mg–Ni, the film's atom first); contacts within 1.17 times their covalent radii and 0.7 Å of both atoms' shortest: Mg–Ni 3.6 per nm² at 2.50–2.72 Å, Tm–Ni 6.1 per nm² at 2.61–3.34 Å, Tm–Sb 4.9 per nm² at 3.01–3.38 Å, Mg–Sb 2.4 per nm² at 3.01–3.14 Å, Mg–Tm 3.6 per nm² at 3.14–3.39 Å, Tm–Tm 3.6 per nm² at 3.15–3.68 Å", "structure": {"cell_A": [[4.408, 6.233, 0.0], [-8.815, 6.233, 0.0], [0.0, 0.0, 48.0]], "symbols": "Tm Ni Sb Tm Ni Sb Tm Ni Sb Tm Ni Sb Tm Ni Sb Tm Ni Sb Tm Ni Sb Tm Ni Sb Tm Ni Sb Tm Ni Sb Tm Ni Sb Tm Ni Sb Tm Ni Sb Tm Ni Sb Tm Ni Sb Tm Ni Sb Tm Ni Sb Tm Ni Sb Tm Ni Sb Tm Ni Sb Tm Ni Sb Tm Ni Sb Tm Ni Sb Tm Ni Sb Tm Ni Sb Tm Ni Sb Tm Ni Sb Tm Ni Sb Tm Ni Sb Tm Ni Sb Tm Mg Tm Mg Tm Mg Tm Mg Tm Mg Tm Mg Tm Mg Tm Mg Tm Mg Tm Mg Tm Mg Tm Mg Tm Mg Tm Mg Tm Mg Tm Mg Tm Mg Tm Mg Tm Mg Tm Mg", "substrate_atoms": 90, "positions_from_the_learned_potential_A": [[-2.21, 9.4, 7.32], [-0.0, 7.72, 7.52], [-6.61, 6.29, 7.27], [-4.41, 6.24, 9.6], [-2.2, 10.88, 9.59], [-4.41, 9.36, 9.57], [-2.2, 9.35, 11.84], [-4.41, 7.79, 11.84], [-2.2, 6.23, 11.84], [-0.0, 6.23, 14.04], [-2.2, 10.91, 14.04], [-4.41, 9.35, 14.04], [-2.2, 9.35, 16.25], [-4.41, 7.79, 16.25], [-2.2, 6.23, 16.25], [-4.41, 6.23, 18.45], [-2.2, 10.91, 18.45], [-0.0, 9.35, 18.45], [-2.2, 9.35, 20.66], [-0.0, 7.79, 20.66], [-2.2, 6.23, 20.66], [-4.38, 6.25, 22.86], [-2.2, 10.88, 22.89], [-4.39, 9.36, 22.95], [-2.18, 9.43, 25.33], [-4.39, 7.8, 25.12], [-2.22, 6.27, 25.15], [-4.61, 6.04, 27.3], [-2.25, 9.7, 28.52], [-4.51, 9.13, 27.46], [2.2, 3.17, 7.32], [-4.41, 7.72, 7.52], [2.2, 6.29, 7.27], [0.0, 0.0, 9.6], [2.2, 4.65, 9.59], [-0.0, 3.13, 9.57], [-6.61, 9.35, 11.84], [0.0, 1.56, 11.84], [-6.61, 6.23, 11.84], [-4.41, 6.23, 14.04], [2.2, 4.67, 14.04], [0.0, 3.12, 14.04], [2.2, 3.12, 16.25], [0.0, 1.56, 16.25], [-6.61, 6.23, 16.25], [0.0, 0.0, 18.45], [2.2, 4.67, 18.45], [-4.41, 9.35, 18.45], [2.2, 3.12, 20.66], [-4.41, 7.79, 20.66], [-6.61, 6.23, 20.66], [4.39, 6.23, 22.86], [2.2, 4.66, 22.92], [0.01, 3.12, 22.9], [2.17, 3.16, 25.23], [-0.02, 1.55, 25.1], [-6.59, 6.29, 24.98], [-4.24, 12.29, 27.19], [2.28, 4.56, 27.81], [-0.08, 3.05, 27.49], [-2.21, 3.17, 7.32], [-0.0, 1.49, 7.52], [-2.2, 6.29, 7.27], [0.0, 6.24, 9.6], [-2.2, 4.65, 9.59], [-4.41, 3.13, 9.57], [-2.2, 3.12, 11.84], [-0.0, 7.79, 11.84], [2.2, 6.23, 11.84], [-0.0, 0.0, 14.04], [-2.2, 4.67, 14.04], [0.0, 9.35, 14.04], [-2.2, 3.12, 16.25], [-0.0, 7.79, 16.25], [2.2, 6.23, 16.25], [0.0, 6.23, 18.45], [-2.2, 4.67, 18.45], [-0.0, 3.12, 18.45], [-2.2, 3.12, 20.66], [-0.0, 1.56, 20.66], [2.2, 6.23, 20.66], [-0.0, 6.24, 22.9], [-2.2, 4.67, 22.89], [-0.03, 9.36, 22.92], [-2.2, 3.13, 25.12], [0.0, 7.78, 25.12], [2.22, 6.23, 25.13], [0.05, 6.19, 27.34], [-2.22, 4.7, 27.28], [-4.27, 3.02, 27.5], [-0.27, 8.01, 40.57], [-1.37, 1.78, 40.73], [1.93, 6.45, 38.07], [-3.58, 3.34, 37.98], [-0.28, 8.02, 35.35], [-1.38, 1.78, 35.35], [1.93, 6.53, 32.73], [-3.6, 3.47, 32.76], [-0.43, 8.12, 30.28], [-1.49, 1.33, 29.71], [-4.68, 11.13, 40.57], [-5.77, 4.89, 40.73], [-2.48, 9.57, 38.07], [-7.98, 6.46, 37.98], [-4.69, 11.13, 35.35], [-5.79, 4.9, 35.35], [-2.51, 9.54, 32.7], [-7.9, 6.48, 32.58], [-4.51, 10.86, 30.07], [-5.75, 5.12, 30.19], [-2.47, 4.89, 40.57], [0.84, 4.89, 40.73], [-0.27, 3.34, 38.07], [-1.37, 6.46, 37.98], [-2.48, 4.9, 35.35], [0.82, 4.9, 35.35], [-0.31, 3.28, 32.65], [-1.41, 6.34, 32.72], [-2.31, 4.61, 29.92], [1.02, 5.01, 30.14], [-6.88, 8.01, 40.57], [-3.57, 8.01, 40.73], [-4.68, 6.45, 38.07], [-5.78, 9.57, 37.98], [-6.89, 8.02, 35.35], [-3.58, 8.02, 35.35], [-4.66, 6.53, 32.71], [-5.88, 9.56, 32.64], [-6.92, 8.18, 29.69], [-3.55, 7.74, 29.97]], "relaxed_positions_A": [[-2.21, 9.4, 7.32], [-0.0, 7.72, 7.52], [-6.61, 6.29, 7.27], [-4.41, 6.24, 9.6], [-2.2, 10.88, 9.59], [-4.41, 9.36, 9.57], [-2.2, 9.35, 11.84], [-4.41, 7.79, 11.84], [-2.2, 6.23, 11.84], [0.0, 6.23, 14.04], [-2.2, 10.91, 14.04], [-4.41, 9.35, 14.04], [-2.2, 9.35, 16.25], [-4.41, 7.79, 16.25], [-2.2, 6.23, 16.25], [-4.41, 6.23, 18.45], [-2.2, 10.91, 18.45], [0.0, 9.35, 18.45], [-2.2, 9.35, 20.66], [0.0, 7.79, 20.66], [-2.2, 6.23, 20.66], [-4.38, 6.23, 22.83], [-2.2, 10.88, 22.85], [-4.39, 9.35, 22.9], [-2.19, 9.4, 25.24], [-4.39, 7.79, 25.05], [-2.22, 6.26, 25.06], [-4.57, 6.05, 27.19], [-2.28, 9.68, 28.42], [-4.53, 9.12, 27.34], [2.2, 3.17, 7.32], [-4.41, 7.72, 7.52], [2.2, 6.29, 7.27], [0.0, 0.0, 9.6], [2.2, 4.65, 9.59], [-0.0, 3.13, 9.57], [-6.61, 9.35, 11.84], [0.0, 1.56, 11.84], [-6.61, 6.23, 11.84], [-4.41, 6.23, 14.04], [2.2, 4.67, 14.04], [0.0, 3.12, 14.04], [2.2, 3.12, 16.25], [0.0, 1.56, 16.25], [-6.61, 6.23, 16.25], [0.0, 0.0, 18.45], [2.2, 4.67, 18.45], [-4.41, 9.35, 18.45], [2.2, 3.12, 20.66], [-4.41, 7.79, 20.66], [-6.61, 6.23, 20.66], [4.39, 6.22, 22.84], [2.2, 4.66, 22.89], [-0.0, 3.11, 22.86], [2.16, 3.13, 25.12], [-0.02, 1.53, 25.06], [-6.59, 6.28, 24.92], [-4.22, 12.29, 27.11], [2.28, 4.58, 27.56], [-0.05, 3.07, 27.38], [-2.21, 3.17, 7.32], [-0.0, 1.49, 7.52], [-2.2, 6.29, 7.27], [0.0, 6.24, 9.6], [-2.2, 4.65, 9.59], [-4.41, 3.13, 9.57], [-2.2, 3.12, 11.84], [0.0, 7.79, 11.84], [2.2, 6.23, 11.84], [0.0, 0.0, 14.04], [-2.2, 4.67, 14.04], [0.0, 9.35, 14.04], [-2.2, 3.12, 16.25], [0.0, 7.79, 16.25], [2.2, 6.23, 16.25], [0.0, 6.23, 18.45], [-2.2, 4.67, 18.45], [0.0, 3.12, 18.45], [-2.2, 3.12, 20.66], [0.0, 1.56, 20.66], [2.2, 6.23, 20.66], [0.0, 6.23, 22.87], [-2.2, 4.67, 22.86], [-0.02, 9.35, 22.89], [-2.19, 3.12, 25.06], [0.0, 7.78, 25.06], [2.22, 6.22, 25.1], [0.01, 6.19, 27.24], [-2.21, 4.71, 27.2], [-4.3, 3.03, 27.35], [-0.28, 8.03, 40.33], [-1.38, 1.8, 40.49], [1.92, 6.47, 37.83], [-3.59, 3.36, 37.74], [-0.29, 8.04, 35.11], [-1.39, 1.8, 35.11], [1.89, 6.55, 32.55], [-3.62, 3.47, 32.55], [-0.45, 8.15, 30.09], [-1.41, 1.39, 29.66], [-4.69, 11.14, 40.33], [-5.78, 4.91, 40.49], [-2.49, 9.59, 37.83], [-7.99, 6.47, 37.74], [-4.69, 11.15, 35.11], [-5.8, 4.92, 35.11], [-2.51, 9.54, 32.47], [-7.94, 6.48, 32.37], [-4.5, 10.86, 29.9], [-5.77, 5.13, 30.03], [-2.48, 4.91, 40.33], [0.83, 4.91, 40.49], [-0.28, 3.36, 37.83], [-1.38, 6.47, 37.74], [-2.49, 4.92, 35.11], [0.82, 4.92, 35.11], [-0.31, 3.28, 32.47], [-1.43, 6.4, 32.53], [-2.29, 4.68, 29.81], [1.05, 4.99, 29.95], [-6.89, 8.03, 40.33], [-3.58, 8.03, 40.49], [-4.69, 6.47, 37.83], [-5.79, 9.59, 37.74], [-6.9, 8.04, 35.11], [-3.59, 8.04, 35.11], [-4.68, 6.55, 32.52], [-5.87, 9.58, 32.45], [-6.88, 8.17, 29.57], [-3.55, 7.77, 29.84]], "largest_force_eV_per_A": 0.046}, "notes_on_the_results": {"warnings": ["The joined cell has rearranged, moving an atom of Ni in TmNiSb by 1.7 Å, and another search could end elsewhere."]}, "run_times": ["structure search with the learned potential PET-MAD and D3 (130 atoms): 168 s on 16 vCPUs (AMD EPYC).", "r²SCAN+rVV10 potentials and edges of a bulk crystal in our DFT code (3 atoms): 7 s on 16 vCPUs (AMD EPYC).", "HSE06 band edges of a bulk crystal in our DFT code (3 atoms): 15 s on 16 vCPUs (AMD EPYC).", "r²SCAN+rVV10 relaxation of a slab in our DFT code, 3 runs (40 to 130 atoms): 66 to 489 s each on 16 vCPUs (Intel Xeon).", "r²SCAN+rVV10 single point of a slab in our DFT code, 3 runs (40 to 130 atoms): 44 to 849 s each on 16 vCPUs (Intel Xeon)."]}